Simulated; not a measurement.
{"material": "R-3m YOF(0001) on P2₁/m TiS₃(10-1)", "family": "junctions of semiconductors and insulators", "design": {"substrate": "TiS3", "film": "YOF", "fit": 1}, "method": "One abrupt interface between two stoichiometric slabs in vacuum, at 0 K, with the film strained to the substrate. Indices are on the axes of each space group's standard setting. Each crystal was relaxed beforehand in r²SCAN+rVV10 in VASP. The learned potential PET-MAD ranked its faces and endings, and with D3 chose the arrangement, and but for magnetic metals and some other magnets set the film's thinning and inner displacements and each slab's far face, which DFT holds as they are. r²SCAN+rVV10 in our DFT code (PAW, 480 eV, dipole correction) relaxed up to 6 Å on each side of the interface, and the same atoms of each slab alone, for up to three pairs of endings. The values are those of the pair with the highest work of separation less the cost of its two cuts, which is the potential's less what the bare slabs gain in DFT. Band edges are those of the unstrained bulk crystals in HSE06, plus any spin–orbit shift from r²SCAN in VASP, lined up by the atoms' potentials in each slab's middle, and followed to the interface along any field there.", "check_against_measurements": {"summary": "The valence offsets were compared with published measurements on 103 pairs, whatever face was measured, and the conduction offsets on 40, many of them derived from measured gaps. They were 0.91 and 0.93 eV off (root mean square). Half of the valence offsets were within 0.38 eV, but 19 missed by over 1 eV, and the worst by 3.9 eV. Sorted afterwards, those with a face that is said to be made neutral by a partly filled plane, or with a warning of a field, did no better than predicting no change, and those with a gap of over 6 eV were about 1.2 eV off. The work and the dipole are unchecked. About a fifth of the library was added after this comparison: most of its magnets, ordered alloys and semimetals, every crystal of over 24 atoms, and those with Pr, Nd or a noble gas.", "properties": {"valence offset": {"bar": "missed, with a mean error in a change of 0.92 eV, against a bar of 0.35 and 1.76 for predicting no change", "least_change_taken_as_resolved": "0.95 eV"}, "conduction offset": {"bar": "missed, with a mean error in a change of 0.70 eV, against a bar of 0.35 and 1.42 for predicting no change", "least_change_taken_as_resolved": "0.95 eV"}}}, "known_limit": "Our DFT code often warns that a k-mesh, which is shifted off Γ, lacks the crystal's symmetry. For 107 bulk crystals with that warning, the HSE06 gaps were within 0.1 eV of VASP's. Its effect on the slabs is untested.", "warnings": ["Nothing tests how far the two crystals would react in time, or whether this interface could be grown. Other faces, endings or oxygen contents can give very different values."], "substrate": {"formula": "TiS3", "space_group": "P2_1/m", "lattice_lengths_A": [4.988, 3.403, 8.81], "face": "(10-1)", "cells_in_the_ending": 1, "outer_planes_before_relaxing": "S, S₂ at 0.4 Å, Ti at 0.7 Å, Ti at 1.9 Å", "on_the_relaxed_bare_face": "each element's outermost atom lies at a depth of 0.0 Å for S and 0.8 Å for Ti", "hse06_gap_eV": 1.09, "r2scan_rvv10_gap_without_spin_orbit_coupling_eV": 0.49, "spin_orbit_coupling_included": false, "bare_ionisation_energy_eV": 5.71, "bare_electron_affinity_eV": 4.63}, "film": {"formula": "YOF", "space_group": "R-3m", "lattice_lengths_A": [3.786, 3.786, 18.832], "face": "(0001)", "cells_in_the_ending": 1, "outer_planes_before_relaxing": "F, Y at 1.0 Å, O at 1.6 Å", "on_the_relaxed_bare_face": "each element's outermost atom lies at a depth of 0.0 Å for F, 1.0 Å for Y and 1.6 Å for O", "note": "The lattice lengths are the unstrained crystal's, and the bare levels the strained film's.", "hse06_gap_eV": 6.66, "r2scan_rvv10_gap_without_spin_orbit_coupling_eV": 5.47, "spin_orbit_coupling_included": true, "bare_ionisation_energy_eV": 7.45, "bare_electron_affinity_eV": 0.79}, "fit": "5 cells of YOF(0001) on 2 of TiS₃(10-1), with [10-10] along [010], in 65.0 Å² and 170 atoms; the film is strained by +3.8% and +0.9% in the plane and −2.0% along its normal", "values": {"valence_offset_eV": -2.12, "conduction_offset_eV": 3.45, "work_of_separation_J_per_m2": 0.37, "shortest_distance_across_A": 2.16, "interface_dipole_eV": -0.38, "alignment": "straddling (type I), with the lower conduction edge in TiS₃ and the higher valence edge in TiS₃"}, "standard_errors": {}, "definitions": {"valence_offset_eV": "The film's valence edge less the substrate's.", "conduction_offset_eV": "The film's conduction edge less the substrate's.", "work_of_separation_J_per_m2": "The energy to part the interface into two relaxed slabs, with the film still strained.", "shortest_distance_across_A": "The shortest distance between an atom of the substrate and one of the film.", "interface_dipole_eV": "How far joining raises the film's levels against the substrate's, from where a common vacuum level puts them."}, "search": ["the learned potential PET-MAD, with D3's dispersion, relaxed 32 placings, and has a work of separation of 0.40 J/m² for this one", "TiS₃ ends, before relaxing and in one cell of its face, in S, S₂ at 0.4 Å, Ti at 0.7 Å, Ti at 1.9 Å", "YOF ends, before relaxing and in one cell of its face, in F, Y at 1.0 Å, O at 1.6 Å"], "other_endings": [], "bonding": "shortest distance across 2.16 Å (F–Ti, the film's atom first); contacts within 1.17 times their covalent radii and 0.7 Å of both atoms' shortest: F–Ti 1.5 per nm² at 2.16 Å, Y–S 3.1 per nm² at 3.21–3.29 Å", "structure": {"cell_A": [[-6.806, 0.0, 0.0], [-3.403, -9.548, 0.0], [0.0, 0.0, 53.76]], "symbols": "S S S Ti Ti S S S S S S Ti Ti S S S S S S Ti Ti S S S S S S Ti Ti S S S S S S Ti Ti S S S S S S Ti Ti S S S S S S Ti Ti S S S S S S Ti Ti S S S S S S Ti Ti S S S S S S Ti Ti S S S F Y O O Y F F Y O O Y F F Y O O Y F F Y O O Y F F Y O O Y F F Y O O Y F F Y O O Y F F Y O O Y F F Y O O Y F F Y O O Y F F Y O O Y F F Y O O Y F F Y O O Y F F Y O O Y F F Y O O Y F", "substrate_atoms": 80, "positions_from_the_learned_potential_A": [[-5.95, -3.38, 6.85], [-5.96, -6.56, 7.03], [-4.25, -0.65, 7.17], [-4.25, -4.84, 7.7], [-5.96, -1.57, 8.72], [-5.95, -6.07, 9.03], [-4.25, -9.34, 9.02], [-4.25, -3.16, 9.52], [-5.96, -1.36, 11.39], [-5.96, -4.76, 11.76], [-4.25, -8.1, 11.77], [-4.25, -2.99, 12.1], [-5.96, -9.09, 13.3], [-5.96, -3.97, 13.63], [-4.25, -7.31, 13.64], [-4.25, -1.16, 14.02], [-5.96, -8.9, 15.95], [-5.96, -2.75, 16.33], [-4.25, -6.09, 16.34], [-4.25, -0.97, 16.67], [-5.96, -7.07, 17.87], [-5.96, -1.96, 18.2], [-4.25, -5.3, 18.21], [-4.25, -8.7, 18.58], [-5.96, -6.89, 20.52], [-5.96, -0.74, 20.89], [-4.25, -4.08, 20.9], [-4.25, -8.51, 21.23], [-5.96, -5.06, 22.43], [-5.96, -9.49, 22.76], [-4.25, -3.29, 22.77], [-4.25, -6.68, 23.13], [-5.95, -4.9, 25.02], [-5.95, -8.29, 25.5], [-4.18, -2.06, 25.53], [-4.26, -6.49, 25.79], [-5.95, -3.21, 26.85], [-5.96, -7.42, 27.34], [-4.3, -1.46, 27.46], [-4.29, -4.72, 27.69], [-2.55, -3.38, 6.85], [-2.56, -6.56, 7.03], [-0.85, -0.65, 7.17], [-7.66, -4.84, 7.7], [-2.55, -1.57, 8.72], [-2.55, -6.07, 9.03], [-7.66, -9.34, 9.02], [-7.65, -3.16, 9.52], [-2.55, -1.36, 11.39], [-2.55, -4.76, 11.76], [-7.66, -8.1, 11.77], [-7.66, -2.99, 12.1], [-9.36, -9.09, 13.3], [-2.55, -3.97, 13.63], [-7.66, -7.31, 13.64], [-0.85, -1.16, 14.02], [-9.36, -8.9, 15.95], [-2.55, -2.75, 16.33], [-7.66, -6.09, 16.34], [-0.85, -0.97, 16.67], [-2.55, -7.07, 17.87], [-2.55, -1.96, 18.2], [-7.66, -5.3, 18.21], [-7.66, -8.7, 18.58], [-2.55, -6.89, 20.52], [-2.55, -0.74, 20.89], [-7.66, -4.08, 20.9], [-7.66, -8.51, 21.23], [-2.55, -5.06, 22.43], [-9.36, -9.49, 22.76], [-7.66, -3.29, 22.77], [-7.65, -6.68, 23.13], [-2.55, -4.89, 25.09], [-9.36, -8.23, 25.38], [-0.9, -2.12, 25.53], [-7.65, -6.49, 25.8], [-2.54, -3.17, 27.08], [-9.36, -7.53, 27.28], [-0.77, -1.41, 27.43], [-7.6, -4.76, 27.71], [-4.72, -3.83, 46.91], [-5.81, -1.92, 45.9], [-3.56, -1.92, 45.36], [-5.8, -1.92, 43.68], [-0.15, -0.01, 43.14], [-4.66, -3.83, 42.12], [-6.93, -3.83, 40.76], [-4.66, -3.83, 39.75], [-5.8, -1.92, 39.22], [-4.65, -3.83, 37.5], [-5.8, -1.92, 36.98], [-3.53, -1.92, 35.97], [-5.78, -1.94, 34.58], [-0.08, -0.02, 33.59], [-4.7, -3.85, 33.0], [-6.99, -3.83, 31.28], [-4.69, -3.83, 30.77], [-5.74, -1.93, 29.84], [-8.12, -5.74, 46.91], [-2.41, -3.83, 45.9], [-6.97, -3.83, 45.36], [-2.4, -3.83, 43.68], [-3.55, -1.92, 43.14], [-8.07, -5.74, 42.12], [-3.53, -5.74, 40.76], [-8.06, -5.74, 39.75], [-2.4, -3.83, 39.22], [-8.06, -5.74, 37.5], [-2.4, -3.83, 36.98], [-6.93, -3.83, 35.97], [-2.39, -3.84, 34.55], [-3.5, -1.95, 33.58], [-8.01, -5.77, 33.04], [-3.38, -5.61, 31.27], [-7.95, -5.84, 30.82], [-2.5, -3.08, 29.2], [-4.72, -0.01, 46.91], [-9.22, -7.65, 45.9], [-6.97, -7.65, 45.36], [-9.21, -7.65, 43.68], [-3.55, -5.74, 43.14], [-4.66, -0.01, 42.12], [-0.12, -0.01, 40.76], [-4.66, -0.01, 39.75], [-9.21, -7.65, 39.22], [-4.65, -0.01, 37.5], [-9.2, -7.65, 36.98], [-6.93, -7.65, 35.97], [-9.17, -7.65, 34.58], [-3.47, -5.72, 33.54], [-4.64, -0.04, 33.07], [-0.06, -0.03, 31.37], [-4.61, -0.04, 30.86], [-9.11, -7.68, 29.95], [-4.72, -7.65, 46.91], [-5.81, -5.74, 45.9], [-3.56, -5.74, 45.36], [-5.8, -5.74, 43.68], [-6.95, -3.83, 43.14], [-4.66, -7.65, 42.12], [-6.93, -7.65, 40.76], [-4.66, -7.65, 39.75], [-5.8, -5.74, 39.22], [-4.65, -7.65, 37.5], [-5.8, -5.74, 36.98], [-3.53, -5.74, 35.97], [-5.77, -5.75, 34.58], [-6.91, -3.83, 33.56], [-4.59, -7.61, 33.0], [-6.86, -7.71, 31.4], [-4.59, -7.67, 30.82], [-5.74, -5.84, 29.98], [-1.32, -1.92, 46.91], [-2.41, -0.01, 45.9], [-0.16, -0.01, 45.36], [-2.4, -0.01, 43.68], [-6.95, -7.65, 43.14], [-1.26, -1.92, 42.12], [-3.53, -1.92, 40.76], [-1.25, -1.92, 39.75], [-2.4, -0.01, 39.22], [-1.25, -1.92, 37.5], [-2.4, -0.01, 36.98], [-0.13, -0.01, 35.97], [-5.76, -9.54, 34.57], [-6.88, -7.66, 33.61], [-1.24, -1.92, 33.06], [-3.49, -1.96, 31.38], [-1.25, -1.87, 30.82], [-2.32, -0.0, 29.87]], "relaxed_positions_A": [[-5.95, -3.38, 6.85], [-5.96, -6.56, 7.03], [-4.25, -0.65, 7.17], [-4.25, -4.84, 7.7], [-5.96, -1.57, 8.72], [-5.95, -6.07, 9.03], [-4.25, -9.34, 9.02], [-4.25, -3.16, 9.52], [-5.96, -1.36, 11.39], [-5.96, -4.76, 11.76], [-4.25, -8.1, 11.77], [-4.25, -2.99, 12.1], [-5.96, -9.09, 13.3], [-5.96, -3.97, 13.63], [-4.25, -7.31, 13.64], [-4.25, -1.16, 14.02], [-5.96, -8.9, 15.95], [-5.96, -2.75, 16.33], [-4.25, -6.09, 16.34], [-4.25, -0.97, 16.67], [-5.96, -7.07, 17.87], [-5.96, -1.96, 18.2], [-4.25, -5.3, 18.21], [-4.25, -8.7, 18.58], [-5.96, -6.89, 20.52], [-5.96, -0.74, 20.89], [-4.25, -4.08, 20.9], [-4.25, -8.51, 21.23], [-5.96, -5.06, 22.43], [-5.96, -9.49, 22.76], [-4.25, -3.29, 22.77], [-4.25, -6.69, 23.14], [-5.94, -4.89, 25.02], [-5.94, -8.31, 25.53], [-4.19, -2.03, 25.55], [-4.25, -6.5, 25.79], [-5.92, -3.2, 26.88], [-5.95, -7.4, 27.36], [-4.25, -1.43, 27.49], [-4.28, -4.71, 27.72], [-2.55, -3.38, 6.85], [-2.56, -6.56, 7.03], [-0.85, -0.65, 7.17], [-7.66, -4.84, 7.7], [-2.55, -1.57, 8.72], [-2.55, -6.07, 9.03], [-7.66, -9.34, 9.02], [-7.65, -3.16, 9.52], [-2.55, -1.36, 11.39], [-2.55, -4.76, 11.76], [-7.66, -8.1, 11.77], [-7.66, -2.99, 12.1], [-9.36, -9.09, 13.3], [-2.55, -3.97, 13.63], [-7.66, -7.31, 13.64], [-0.85, -1.16, 14.02], [-9.36, -8.9, 15.95], [-2.55, -2.75, 16.33], [-7.66, -6.09, 16.34], [-0.85, -0.97, 16.67], [-2.55, -7.07, 17.87], [-2.55, -1.96, 18.2], [-7.66, -5.3, 18.21], [-7.66, -8.7, 18.58], [-2.55, -6.89, 20.52], [-2.55, -0.74, 20.89], [-7.66, -4.08, 20.9], [-7.66, -8.51, 21.23], [-2.55, -5.06, 22.43], [-9.36, -9.49, 22.76], [-7.66, -3.29, 22.77], [-7.65, -6.69, 23.14], [-2.54, -4.88, 25.09], [-9.35, -8.26, 25.41], [-0.9, -2.1, 25.56], [-7.65, -6.5, 25.79], [-2.52, -3.16, 27.1], [-9.36, -7.5, 27.3], [-0.73, -1.38, 27.45], [-7.6, -4.76, 27.74], [-4.74, -3.84, 46.9], [-5.84, -1.93, 45.89], [-3.59, -1.93, 45.35], [-5.83, -1.93, 43.67], [-0.17, -0.02, 43.13], [-4.69, -3.84, 42.11], [-6.95, -3.84, 40.75], [-4.68, -3.84, 39.74], [-5.83, -1.93, 39.21], [-4.68, -3.84, 37.49], [-5.82, -1.93, 36.97], [-3.55, -1.93, 35.96], [-5.8, -1.94, 34.6], [-0.1, -0.02, 33.6], [-4.72, -3.86, 33.02], [-7.0, -3.84, 31.31], [-4.71, -3.83, 30.78], [-5.77, -1.94, 29.86], [-8.14, -5.75, 46.9], [-2.43, -3.84, 45.89], [-6.99, -3.84, 45.35], [-2.42, -3.84, 43.67], [-3.57, -1.93, 43.13], [-8.09, -5.75, 42.11], [-3.55, -5.75, 40.75], [-8.08, -5.75, 39.74], [-2.42, -3.84, 39.21], [-8.08, -5.75, 37.49], [-2.42, -3.84, 36.97], [-6.95, -3.84, 35.96], [-2.41, -3.85, 34.58], [-3.52, -1.95, 33.59], [-8.03, -5.78, 33.06], [-3.39, -5.61, 31.29], [-7.96, -5.84, 30.83], [-2.49, -3.1, 29.26], [-4.74, -0.02, 46.9], [-9.24, -7.66, 45.89], [-6.99, -7.66, 45.35], [-9.23, -7.66, 43.67], [-3.57, -5.75, 43.13], [-4.69, -0.02, 42.11], [-0.14, -0.02, 40.75], [-4.68, -0.02, 39.74], [-9.23, -7.66, 39.21], [-4.68, -0.02, 37.49], [-9.22, -7.66, 36.97], [-6.95, -7.66, 35.96], [-9.19, -7.66, 34.6], [-3.49, -5.72, 33.54], [-4.65, -0.04, 33.08], [-0.08, -0.04, 31.39], [-4.63, -0.05, 30.87], [-9.14, -7.68, 29.99], [-4.74, -7.66, 46.9], [-5.84, -5.75, 45.89], [-3.59, -5.75, 45.35], [-5.83, -5.75, 43.67], [-6.98, -3.84, 43.13], [-4.69, -7.66, 42.11], [-6.95, -7.66, 40.75], [-4.68, -7.66, 39.74], [-5.83, -5.75, 39.21], [-4.68, -7.66, 37.49], [-5.82, -5.75, 36.97], [-3.55, -5.75, 35.96], [-5.78, -5.76, 34.6], [-6.93, -3.84, 33.56], [-4.61, -7.62, 33.02], [-6.88, -7.72, 31.41], [-4.61, -7.67, 30.83], [-5.75, -5.84, 30.03], [-1.34, -1.93, 46.9], [-2.43, -0.02, 45.89], [-0.18, -0.02, 45.35], [-2.42, -0.02, 43.67], [-6.98, -7.66, 43.13], [-1.28, -1.93, 42.11], [-3.55, -1.93, 40.75], [-1.28, -1.93, 39.74], [-2.42, -0.02, 39.21], [-1.27, -1.93, 37.49], [-2.42, -0.02, 36.97], [-0.15, -0.02, 35.96], [-5.77, -9.55, 34.59], [-6.89, -7.67, 33.61], [-1.26, -1.92, 33.07], [-3.51, -1.96, 31.4], [-1.27, -1.88, 30.83], [-2.34, -0.01, 29.89]], "largest_force_eV_per_A": 0.068}, "run_times": ["structure search with the learned potential PET-MAD and D3 (170 atoms): 299 s on 16 vCPUs (AMD EPYC).", "r²SCAN+rVV10 potentials and edges of a bulk crystal in our DFT code, 2 runs (6 to 8 atoms): 4 to 11 s each on 16 vCPUs (AMD EPYC).", "HSE06 band edges of a bulk crystal in our DFT code, 2 runs (6 to 8 atoms): 6 to 9 s each on 16 vCPUs (AMD EPYC).", "r²SCAN+rVV10 relaxation of a slab in our DFT code, 3 runs (80 to 170 atoms): 86 to 635 s each on 16 vCPUs (Intel Xeon).", "r²SCAN+rVV10 single point of a slab in our DFT code, 3 runs (80 to 170 atoms): 36 to 204 s each on 16 vCPUs (Intel Xeon)."]}